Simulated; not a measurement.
{"title": "Diffusion of Zn through Ti₂AlC, as an interstitial", "series": ["Guests in Ti₂AlC, between the sites", "Zn in conducting carbides, between the sites"], "method": "Plane-wave PAW DFT in our DFT code, in a neutral periodic cell of the ideal crystal, of fixed size, at 0 K, with no zero-point energy or spin–orbit coupling. The learned potential PET-OMat-S 1.0 proposed starting structures, and gives none of the values. r²SCAN relaxed them with quicker settings: a 2×2×2 k-mesh, a smearing of 0.2 eV, coarser grids, larger cores for a host's late metals, and plane waves that fade out around 390 eV. r²SCAN's energies are single points at those structures, on a 6×6×5 mesh (interpolated from a coarser one) with that cutoff at 390 eV and a search for lower electronic and magnetic states, and are extrapolated from a smearing of 0.1 eV to none. PBEsol, RPBE and optB86b-vdW gave single points on the coarse mesh, with spin only where r²SCAN has moments and with those structures stretched to each one's own lattice, and take r²SCAN's correction for the mesh.", "search": "The potential found 15 forms and tried 43 paths between them. r²SCAN then made 13 relaxations, screened the saddles that could matter by single points, and made 9 climbing-image elastic bands, from bent starts. No saddle's vibrations were calculated. The search lets the guest push out a host atom that stays near, but adds no other defect to the ideal crystal. This is diffusion through the perfect lattice, while in a real film grain boundaries are often much faster.", "definitions": "The migration barrier is the highest saddle of the lowest path found on which the guest can travel without end, over the defect's lowest form. The highest saddle over the guest's own element is the solution energy plus the barrier. The guest comes from hexagonal close-packed Zn. The host's formation energy takes its carbon from diamond. A relaxation volume is by how much the defect would swell the crystal at a fixed shape (which the bulk modulus also assumes), and directions are on the conventional cell's three axes.", "known_errors": "Interstitials' barriers in compounds haven't been checked against measurements. In tests, a final mesh 1.6 times as dense moved 9 barriers by 0.01 eV on average (0.4% of their size, and 0.03 eV at most), and 21 vacancies' formation energies by 0.03 eV on average (1.4% of their size, and 0.13 eV at most). Cells of twice the size moved 14 barriers by 0.09 eV on average (3.0% of their size, and 0.39 eV at most), and 12 vacancies' formation energies by 0.07 eV on average (2.3% of their size, and 0.29 eV at most). VASP in our DFT code's place moved 7 barriers by 0.01 eV on average (0.3% of their size, and 0.02 eV at most), and 4 vacancies' formation energies by 0.01 eV on average (0.3% of their size, and 0.02 eV at most). The search can miss a lower path or form. Of 53 routes that a test searched again, twice as hard and with other potentials, 4 ended with a saddle or a resting form over 0.1 eV lower, and 2 with one that much higher, by up to 23% of the barrier. ", "host": {"name": "Ti₂AlC", "structure": "layered MAX phase", "space_group": "P6_3/mmc (194)", "r²SCAN lattice constants, Å": [3.055, 3.055, 13.717], "r²SCAN bulk modulus, GPa": 147, "supercell": "128 sites, at least 12.22 Å from their images", "formation energy, eV per atom": {"r²SCAN": -0.83, "PBEsol": -0.77, "RPBE": -0.74, "optB86b-vdW": -0.77}, "r²SCAN mean Bader charges, e": {"Ti": 1.45, "Al": -0.82, "C": -2.07}}, "values": {"migration barrier, eV": {"r²SCAN": 0.36, "PBEsol": 0.35, "RPBE": 0.28, "optB86b-vdW": 0.32}, "solution energy, eV": {"r²SCAN": 0.44, "PBEsol": 0.47, "RPBE": 0.6, "optB86b-vdW": 0.48}, "highest saddle over the guest's own element, eV": {"r²SCAN": 0.8, "PBEsol": 0.83, "RPBE": 0.88, "optB86b-vdW": 0.8}, "directions": "That barrier is for travel within the (0 0 1) plane or any equivalent.", "migration barrier in all three dimensions (an upper bound), eV": {"r²SCAN": 7.11, "PBEsol": 7.07, "RPBE": 6.68, "optB86b-vdW": 6.94}, "agreement": "r²SCAN, PBEsol, RPBE and optB86b-vdW put the migration barrier from 0.28 to 0.36 eV, a spread of 22% of r²SCAN's value."}, "rates": {"about": "Each is log₁₀ of a rate in s⁻¹, as ν exp(−E/kT) with that functional's energy. ν is 1.7 THz, the frequency in a sine-shaped well of the limiting hop's r²SCAN height, length and mass. That leaves out the entropy and the number of equivalent hops, which can add two or more decades, and an error of 0.1 eV is 0.75 decades at 400 °C. Where the barrier is under a few kT, this law doesn't hold.", "one interstitial's passages over the highest saddle": {"100 °C": {"r²SCAN": 7.4, "PBEsol": 7.4, "RPBE": 8.4, "optB86b-vdW": 7.9}, "400 °C": {"r²SCAN": 9.5, "PBEsol": 9.6, "RPBE": 10.1, "optB86b-vdW": 9.8}, "800 °C": {"r²SCAN": 10.5, "PBEsol": 10.6, "RPBE": 10.9, "optB86b-vdW": 10.7}}}, "the lowest form, in r²SCAN": {"form": "The guest lies off the sites, 1.76 Å from the nearest.", "guest's nearest atoms' distances, Å": {"Al": [2.29, 2.29, 2.29], "Ti": [2.85, 2.85, 2.85, 2.85, 2.85, 2.85]}, "guest's Bader charge, e": -2.17, "guest's Bader volume, Å³": 23.4, "guest's moment, μB": 0.0, "relaxation volume, Å³": 9.8, "atoms around the guest (x y z from it, Å)": "Al -0.01 -2.29 0.00; Al -1.97 1.18 0.00; Al 1.98 1.15 0.00; Ti -1.53 -0.88 2.23; Ti 0.00 1.77 2.23; Ti 1.53 -0.88 2.23; Ti -1.53 -0.88 -2.24; Ti 0.00 1.77 -2.24; Ti 1.53 -0.88 -2.24; C 0.00 0.00 3.39; C 0.00 0.00 -3.40"}, "the highest saddle, in r²SCAN": {"on a hop in which": "the guest moves 3.05 Å", "guest's nearest atoms' distances, Å": {"Al": [2.27, 2.58, 2.58], "Ti": [2.59, 2.59]}, "guest's moment, μB": 0.0, "relaxation volume, Å³": 10.6, "atoms around the guest (x y z from it, Å)": "Al 0.00 -2.27 0.00; Al -1.56 2.05 0.00; Al 1.56 2.05 0.00; Ti 0.00 1.15 2.33; Ti 0.00 1.15 -2.33; Ti -1.53 -1.56 2.25; Ti 1.54 -1.56 2.25; Ti -1.53 -1.56 -2.25; Ti 1.54 -1.56 -2.25; Al -3.12 -0.65 0.00; Al 3.12 -0.65 0.00"}, "path": {"about": "Energies here are r²SCAN's with the quicker settings, over form A, which is the lowest with the final ones. These hops can be repeated without end, and each round advances the guest by 2.65 Å along [2 1 0] on average.", "forms": {"A": {"energy, eV": 0.0, "form": "The guest lies off the sites, 1.76 Å from the nearest."}}, "hops": [{"from": "A", "to": "A", "in which": "the guest moves 3.05 Å", "top, eV": 0.35}]}, "run_times": ["r²SCAN relaxation of the perfect supercell, in our DFT code (128 atoms): 74 s on 16 vCPUs (AMD EPYC).", "r²SCAN single points at the full cutoff, on the fine mesh with a search for lower electronic states, and on the coarse mesh, in our DFT code (128 atoms): 352 s on 32 vCPUs (AMD EPYC).", "single points in PBEsol, RPBE, optB86b-vdW, in our DFT code (128 atoms): 175 s on 8 vCPUs (AMD EPYC).", "relaxations of a reference crystal or molecule in each functional, in our DFT code, 10 runs (1 to 8 atoms): 4 to 49 s each on 8 vCPUs (AMD EPYC, Intel Xeon).", "a search for forms and paths with the learned potential PET-OMat-S 1.0, which only proposes structures (129 atoms): 814 s on 8 vCPUs (Intel Xeon).", "a stretch of the search for the lowest path, which is many r²SCAN relaxations and elastic bands, in our DFT code (129 atoms): 311 s on one H100.", "r²SCAN single points at the full cutoff, on the fine mesh with a search for lower electronic states, and on the coarse mesh, in our DFT code, 4 runs (129 atoms): 33 to 59 s each on one H100.", "single points in PBEsol, RPBE, optB86b-vdW, in our DFT code (129 atoms): 27 s on one H100."]}